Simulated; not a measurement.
{"series": "Core-level shifts of Mg in diamond", "what_changes": "its site, its partner and the charge", "about": "These values are gathered from the members' own records, and the series may have further members that aren't given here. A pair of members is compared in the methods that have both. The methods disagree on it if two put it in opposite orders, each by more than any stated margin, and it's otherwise too close to tell if one is within that margin. Signs are counted likewise. A percentage is null where the mean size is within the margin. Agreement between methods doesn't show that they're right.", "quantities": [{"quantity": "its Mg 2p shift, against the line of Mg_C(-2) in the same crystal, in eV", "methods_and_checks": ["Each is a ΔSCF shift in VASP, with a whole core hole, on r²SCAN's structure in a cell of 216 sites, and is positive for a higher binding energy. A small v is a vacancy. This method missed its lab check: r²SCAN's shifts of hosts' atoms were a mean 56% off those measured for the same bonds at surfaces, at interfaces and in films, mostly too large at charged defects and too small at neutral ones, and its shifts of guests were 89% off. That of Si–H in silicon had the wrong sign, and no metal's line was checked. In our test on one pair of gas molecules, the frozen core of this PAW file for Mg made the Mg 2p shift 13% larger than all-electron ΔSCF's in PySCF. With one k-point, atoms that should be alike beside a deep defect in silicon can differ in their places and shifts, and the most shifted of them is the one given. This host has shown the same error."], "members": [{"member": "Al_C–Mg_C(-1)", "note": "The Mg has 9 C at 1.82 to 2.10 Å and 1 Al at 2.19 Å. A list of an atom's neighbours stops at twelve or fourteen, and may skip mere contacts, so more atoms can lie within its range of lengths.", "r²SCAN": 3.71, "HSE06": 3.83, "PBEsol": 3.57}, {"member": "As_C–Mg_C(+1)", "note": "The Mg has 9 C at 1.84 to 2.11 Å and 1 As at 2.21 Å. A list of an atom's neighbours stops at twelve or fourteen, and may skip mere contacts, so more atoms can lie within its range of lengths.", "r²SCAN": 5.93, "HSE06": 6.08, "PBEsol": 5.75}, {"member": "As_C–Mg_C(-1)", "note": "The Mg has 9 C at 1.82 to 2.25 Å and 1 As at 2.16 Å. A list of an atom's neighbours stops at twelve or fourteen, and may skip mere contacts, so more atoms can lie within its range of lengths.", "r²SCAN": 2.64, "HSE06": 2.67, "PBEsol": 2.55}, {"member": "B_C–Mg_C(-1)", "note": "The Mg has 12 C at 1.86 to 2.58 Å and 1 B at 1.90 Å. A list of an atom's neighbours stops at twelve or fourteen, and may skip mere contacts, so more atoms can lie within its range of lengths.", "r²SCAN": 2.5, "HSE06": 2.58, "PBEsol": 2.38}, {"member": "Be_C–Mg_C(-2)", "note": "The Mg has 1 Be at 1.92 Å and 12 C at 1.92 to 2.60 Å. A list of an atom's neighbours stops at twelve or fourteen, and may skip mere contacts, so more atoms can lie within its range of lengths.", "r²SCAN": 1.33, "HSE06": 1.36, "PBEsol": 1.2}, {"member": "Ge_C–Mg_C(0)", "note": "The Mg has 9 C at 1.83 to 2.12 Å and 1 Ge at 2.22 Å. A list of an atom's neighbours stops at twelve or fourteen, and may skip mere contacts, so more atoms can lie within its range of lengths.", "r²SCAN": 4.71, "HSE06": 4.83, "PBEsol": 4.55}, {"member": "Mg_C–C_i(-2)", "note": "The Mg has 11 C at 1.89 to 2.59 Å. A list of an atom's neighbours stops at twelve or fourteen, and may skip mere contacts, so more atoms can lie within its range of lengths.", "r²SCAN": 2.18, "HSE06": 2.24, "PBEsol": 2.05}, {"member": "Mg_C–H_i(-1)", "note": "The Mg has 1 H at 1.56 Å and 10 C at 1.78 to 2.51 Å. A list of an atom's neighbours stops at twelve or fourteen, and may skip mere contacts, so more atoms can lie within its range of lengths.", "r²SCAN": 2.61, "HSE06": 2.67, "PBEsol": 2.52}, {"member": "Mg_C–Mg_C(-2), its first Mg", "note": "The Mg has 9 C at 1.82 to 2.11 Å and 1 Mg at 2.12 Å. A list of an atom's neighbours stops at twelve or fourteen, and may skip mere contacts, so more atoms can lie within its range of lengths.", "r²SCAN": 2.79, "HSE06": 2.88, "PBEsol": 2.66}, {"member": "Mg_C–Mg_C(-2), its second Mg", "note": "The Mg has 6 C at 1.94 to 2.29 Å and 1 Mg at 2.12 Å. A list of an atom's neighbours stops at twelve or fourteen, and may skip mere contacts, so more atoms can lie within its range of lengths.", "r²SCAN": 1.17, "HSE06": 1.2, "PBEsol": 1.04}, {"member": "Mg_C–N_C(-1)", "note": "The Mg has 1 N at 1.81 Å and 13 C at 1.83 to 2.58 Å. A list of an atom's neighbours stops at twelve or fourteen, and may skip mere contacts, so more atoms can lie within its range of lengths.", "r²SCAN": 1.6, "HSE06": 1.64, "PBEsol": 1.56}, {"member": "Mg_C–O_C(-2)", "note": "The Mg has 1 O at 1.72 Å and 10 C at 1.85 to 2.58 Å. A list of an atom's neighbours stops at twelve or fourteen, and may skip mere contacts, so more atoms can lie within its range of lengths.", "r²SCAN": 1.02, "HSE06": 1.04, "PBEsol": 0.96}, {"member": "Mg_C–S_C(-2)", "note": "The Mg has 9 C at 1.81 to 2.33 Å and 1 S at 2.18 Å. A list of an atom's neighbours stops at twelve or fourteen, and may skip mere contacts, so more atoms can lie within its range of lengths.", "r²SCAN": 1.38, "HSE06": 1.36, "PBEsol": 1.33}, {"member": "Mg_C–S_C(0)", "note": "The Mg has 9 C at 1.80 to 2.29 Å and 1 S at 2.15 Å. A list of an atom's neighbours stops at twelve or fourteen, and may skip mere contacts, so more atoms can lie within its range of lengths.", "r²SCAN": 3.6, "HSE06": 3.65, "PBEsol": 3.52}, {"member": "Mg_C–Si_C(0)", "note": "The Mg has 9 C at 1.82 to 2.11 Å and 1 Si at 2.20 Å. A list of an atom's neighbours stops at twelve or fourteen, and may skip mere contacts, so more atoms can lie within its range of lengths.", "r²SCAN": 4.77, "HSE06": 4.91, "PBEsol": 4.62}, {"member": "Mg_C–Sn_C(-2)", "note": "The Mg has 9 C at 1.81 to 2.24 Å and 1 Sn at 2.29 Å. A list of an atom's neighbours stops at twelve or fourteen, and may skip mere contacts, so more atoms can lie within its range of lengths.", "r²SCAN": 2.18, "HSE06": 2.19, "PBEsol": 2.08}, {"member": "Mg_C–Sn_C(0)", "note": "The Mg has 9 C at 1.84 to 2.07 Å and 1 Sn at 2.26 Å. A list of an atom's neighbours stops at twelve or fourteen, and may skip mere contacts, so more atoms can lie within its range of lengths.", "r²SCAN": 4.96, "HSE06": 5.07, "PBEsol": 4.78}], "agreement": {"margin": 0.1, "all methods": {"on_each_member's_sign": {"agree": 17, "disagree": 0}, "on_each_pair's_order": {"agree": 128, "disagree": 0, "too_close_to_tell": 8}}, "HSE06 against r²SCAN": {"on_each_member's_sign": {"agree": 17, "disagree": 0}, "on_each_pair's_order": {"agree": 130, "disagree": 0, "too_close_to_tell": 6}, "mean_difference": 0.0659, "mean_absolute_difference_as_percent_of_the_mean_size": 2.4, "mean_absolute_difference_in_changes_between_members_as_percent_of_their_mean_size": 3.3}, "PBEsol against r²SCAN": {"on_each_member's_sign": {"agree": 17, "disagree": 0}, "on_each_pair's_order": {"agree": 130, "disagree": 0, "too_close_to_tell": 6}, "mean_difference": -0.115, "mean_absolute_difference_as_percent_of_the_mean_size": 4.0, "mean_absolute_difference_in_changes_between_members_as_percent_of_their_mean_size": 2.9}}}]}